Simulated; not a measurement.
{"film": "amorphous In–Si–Zn oxide (In:Si:Zn = 3:1:2)", "defect": "one H in an oxygen vacancy", "series": "Single H atoms in oxygen vacancies in amorphous In–Si–Zn oxide (In:Si:Zn = 3:1:2), from site to site", "method": "Plane-wave PAW DFT in our DFT code, at the one k-point (¼, ¼, ¼) and at the film's own fixed lattice. r²SCAN found the structures, with the middle of a smooth cutoff at 330 eV in the searches and then at 540 eV. HSE06, DD-PBE0 and HISS are single points at those structures, at 510 eV. DD-PBE0 has 1/ε∞ = 0.282 of exact exchange, by the film's calculated ε∞, and HISS is a double range-separated hybrid. An even number of electrons was relaxed without spin, and then tested for a lower magnetic state in r²SCAN, but in the hybrids only at saddles with a narrow gap. \"HSE06, relaxed\" is no single point, but has each structure converged again in HSE06. At each charge DFT relaxed starting structures about the site, and for a full shell that stayed there a learned potential proposed more. The lowest form at the site was taken, which needn't be the lowest in the cell. Where hops were searched, it then settled, step by step, into any lower minimum that it reaches with its electrons kept, either over less than 0.2 eV or, if that minimum is no hop away, by a way no higher than its lowest hop. Values are for the settled form unless they say otherwise. Only forms with the H on metal were searched, and a hydroxyl beside trapped electrons may lie lower, as one did by 1.1 eV in r²SCAN in a cell of amorphous SnO₂. Further electrons count as the defect's if a metal within 4.2 Å of the H has a good share of them, so their trap may be a new bond beside it. Some starts at −1 moved metals, an O or the H by 1 to 3 Å to make room for one, and how fast such a form arises is unknown. The learned potential followed up only the first round of those starts, and only where that gave a new or lower form. A hop moves an O or H by over 1.5 Å to another site, or changes what an H is bonded to. It keeps any trapped electrons at every minimum and saddle on its way, and in r²SCAN has a barrier back of at least 0.15 eV. Its barrier is r²SCAN's highest saddle over the start, with no zero-point energy or correction for images. Where it has several, those within 0.1 eV of that one were tested too, and some lower ones, as where its prefactor is large. Its rate adds the waiting time over any of them that lengthens the wait by a quarter or more in some method. An untested one may still be the slowest. A rate is along that one way, and counts no time in any minimum but the start. A hop's end may fall further. A single hop may be undone, so these aren't the activation energies of diffusion. Climbing-image nudged elastic bands (NEBs) ran towards the likeliest neighbouring minima. A saddle was sought at each hump, and any that converged was relaxed down both sides, until saddles, or NEBs with no hump, joined the two ends, or a few rounds had run. The lowest hops found are given, with each sort of end in turn. Rates are from harmonic transition-state theory with quantum modes and no thermal expansion, times Skodje and Truhlar's tunnelling factor for a parabolic barrier. A prefactor is one saddle's rate divided by exp(−barrier/kT), so it includes the zero-point energy, which the barrier leaves out. Every method's rate has r²SCAN's prefactor, in which any other mode within 15 cm⁻¹ of zero counts as 15. The modes are the whole cell's, at the lower cutoff. Structures and charges are r²SCAN's. A metal counts as bonded to O and to H within 2.65 and 2.45 Å for In, 2.15 and 1.95 Å for Si and 2.5 and 2.25 Å for Zn. A bond to O is broken or made if it passes that by 0.15 Å on both sides. Coordinates are in Å from the O, the vacant site, the H or the middle of two H.", "film's_making": "The film is modelled by 6 cubic and periodic cells of 145 atoms, with no surface and no hydrogen of their own. They're fully oxidised (In at +3, Si at +4, Zn at +2), so no cation dopes them, and they have no carriers. A learned potential cooled each from a melt, at 30 K/ps from 1,900 to 700 K, at no pressure. Its cations began mixed at random, and cells so small can't show whether they would separate. r²SCAN relaxed the cells to zero pressure, though a cube keeps a shear stress, mostly of 1 to 2 GPa, and aged them: it put a vacancy (neutral, and +2) or a proton at each O, or a hydride beside each metal atom, relaxed, undid that and relaxed again, and kept forms that were over 0.04 eV lower with no O–O or metal–metal bond. A wider search can still find lower ones. A sputtered or ALD film isn't made so, and its structure may differ.", "known_errors": "A random sample of defects was repeated, across some tens of amorphous oxides of In or Sn with various other cations. At the same structures, 55 r²SCAN barriers differed in VASP by 0.04 eV (root mean square; 5% of their mean). Against the RPA at the same structures, 227 barriers differed by 14% of their mean in r²SCAN, 8% in HSE06, 7% in DD-PBE0 and 18% in HISS (root mean squares). On average r²SCAN's were 7% lower, and HISS's 7% higher. The following tests are of the same methods in amorphous In–Ga–Zn oxides, and not in this film. At 34 sites r²SCAN's search was repeated with twice the effort and another seed. Of their 50 lowest barriers, 37 stayed within 0.05 eV. The rest moved by a median of 24%, and three several-fold, mostly as the defect began in another form. At the full cutoff and with opposite finite differences, 12 hops' r²SCAN prefactors moved by 0.08 of a decade (root mean square; 20%), but the harmonic approximation itself wasn't tested. Converged again in cells eight times as large, in r²SCAN at the lower cutoff, 61 barriers moved by 0.10 eV (root mean square; 12% of their mean), and most where the defect rearranges the film widely. Nine more had saddles whose filled level lay over r²SCAN's conduction edge or within 0.3 eV of it, and at least four of those ionised. Even with their electrons kept at the defect, the nine fell by 25% on average (17% in HSE06 at those structures), and two by over 75%.", "lab_check": "Nothing that this method gives for defects in this film has been checked against measurements. Against six measured amorphous oxides with Sn or Mg, HSE06's gaps were on average 31% too narrow, and HISS's and DD-PBE0's 12 and 15% off (root mean squares). What follows is of the same method in oxides of In, Ga and Zn alone. We found no measured barrier or rate that is known to be this defect's, so these values are unchecked. Models of films' anneals and transistors' drift that were built on like calculations have missed their tests against measurements.", "cell": {"atoms": "In30 Si10 Zn20 O85", "side_Å": 12.18, "film's_density_g/cm³": 5.81}, "site": "cell 1, site 92 (In4), an O that was chosen at random, apart from its cell's others", "charges": [{"charge": "+1", "start": {"vacant_O_site_in_the_perfect_film": {"its_metals_(and_how_many_O_each_has)": "In at 2.11 Å (5 O), In at 2.13 Å (6 O), In at 2.19 Å (6 O), In at 2.39 Å (5 O)", "Bader_charge_e": -1.29, "electron's_potential_energy_over_the_mean_at_O_eV": 0.4}, "hydrogen_is": "H on metal", "hydrogen": [{"nearest_O_Å": 2.574, "its_metals": "In at 1.91 Å (4 O), In at 2.08 Å (5 O)", "Bader_charge_e": -0.47}]}, "search": "48 relaxations at neighbouring places, 38 NEBs and 45 saddles", "hops": [{"hop": "from H on metal to a hydroxyl", "saddles_on_the_way": 2, "H_moves_Å": [3.42], "film's_change": {"furthest_move": "O by 1.02 Å", "move_over_0.5_Å": "1 O and 1 In", "bonds_broken": "2 In–O and 1 Zn–O", "bonds_made": "1 In–O and 2 Zn–O"}, "saddle": {"its_unstable_mode_moves_most": "H", "hydrogen": [{"nearest_O_Å": 1.578, "its_metals": "In at 1.85 Å (3 O), In at 2.14 Å (5 O)", "Bader_charge_e": -0.07}], "atoms_within_3.5_Å_of_the_moving_H_xyz": "H 0.00 0.00 0.00; O -0.55 -0.34 1.44; In -0.37 0.54 -1.73; In 0.27 1.64 1.35; O 1.81 -1.81 0.53; In -2.38 -1.02 0.82; O -2.50 0.29 -1.06; O 2.27 0.65 1.43; Si 2.87 -0.53 0.52; O -1.66 2.59 0.96; O 3.18 -0.10 -0.97; O 1.48 -2.31 -2.09; O -0.11 -0.67 -3.39", "imaginary_wavenumber_cm⁻¹": 908}, "end": {"hydrogen_is": "a hydroxyl", "hydrogen": [{"nearest_O_Å": 0.97, "next_O_Å": 1.93, "between_those_O_Å": 2.85, "nearest_O's_metals": "In at 2.07 Å (5 O), In at 2.29 Å (5 O)", "Bader_charge_e": 0.61}], "trapped_electrons": {"of_the_highest_filled_level": "In with 3 O has 24% (and gains 0.81 e), In with 5 O has 10% (and gains 0.29 e)", "closest_of_those_metals": "In–In at 2.91 Å, against 3.07 in the perfect film"}}, "end_over_the_start_eV": {"r²SCAN": -0.87, "HSE06": -0.93, "DD-PBE0": -0.91, "HISS": -0.79, "HSE06, relaxed": -0.93}, "barrier_eV": {"r²SCAN": 1.22, "HSE06": 1.25, "DD-PBE0": 1.29, "HISS": 1.45, "HSE06, relaxed": 1.25}, "barrier's_range_across_methods": {"eV": 0.23, "percent_of_their_mean": 18}, "zero-point_change_eV": -0.07, "rates": {"100 °C": {"prefactor_THz": 600.0, "log10_of_the_rate_per_second": {"r²SCAN": -1.7, "HSE06": -2.2, "DD-PBE0": -2.6, "HISS": -4.8, "HSE06, relaxed": -2.1}, "range_in_decades": 3.2, "H's_rate_over_D's": 2.1}, "250 °C": {"prefactor_THz": 350.0, "log10_of_the_rate_per_second": {"r²SCAN": 2.8, "HSE06": 2.5, "DD-PBE0": 2.1, "HISS": 0.6, "HSE06, relaxed": 2.5}, "range_in_decades": 2.3, "H's_rate_over_D's": 1.7}, "400 °C": {"prefactor_THz": 280.0, "log10_of_the_rate_per_second": {"r²SCAN": 5.3, "HSE06": 5.1, "DD-PBE0": 4.8, "HISS": 3.6, "HSE06, relaxed": 5.1}, "range_in_decades": 1.8, "H's_rate_over_D's": 1.5}}}, {"hop": "from H on metal to a hydroxyl", "saddles_on_the_way": 2, "H_moves_Å": [2.17], "film's_change": {"furthest_move": "O by 0.71 Å", "move_over_0.5_Å": "2 O and 2 Zn", "bonds_broken": "3 Zn–O", "bonds_made": "2 In–O and 4 Zn–O"}, "saddle": {"its_unstable_mode_moves_most": "H", "hydrogen": [{"nearest_O_Å": 1.372, "next_O_Å": 2.44, "between_those_O_Å": 3.17, "nearest_O's_metals": "In at 2.08 Å (5 O), In at 2.14 Å (5 O), In at 2.22 Å (5 O)", "its_metals": "In at 2.03 Å (4 O), In at 2.34 Å (5 O)", "Bader_charge_e": 0.02}], "atoms_within_3.5_Å_of_the_moving_H_xyz": "H 0.00 0.00 0.00; O 0.84 0.95 -0.54; In -1.29 -1.57 0.00; In 2.22 -0.67 -0.29; O -2.21 0.23 -1.01; In 0.97 2.05 1.22; O 1.42 -1.90 -1.73; In -0.62 -0.71 2.80; O 0.61 1.00 2.98; Si -1.88 0.75 -2.52; O -0.93 2.95 1.26; O 3.13 0.66 1.13; In 1.16 2.17 -2.36; O 2.21 -2.59 0.63; O -1.32 -2.51 1.99; O -0.96 2.09 -2.61", "imaginary_wavenumber_cm⁻¹": 1301}, "end": {"hydrogen_is": "a hydroxyl", "hydrogen": [{"nearest_O_Å": 0.989, "next_O_Å": 1.94, "between_those_O_Å": 2.92, "nearest_O's_metals": "In at 2.14 Å (5 O), In at 2.23 Å (5 O), In at 2.23 Å (5 O)", "Bader_charge_e": 0.62}], "trapped_electrons": {"of_the_highest_filled_level": "In with 4 O has 21% (and gains 0.67 e), In with 5 O has 10% (and gains 0.29 e), In with 5 O has 4% (and gains 0.12 e)", "closest_of_those_metals": "In–In at 2.88 Å, against 3.07 in the perfect film"}}, "end_over_the_start_eV": {"r²SCAN": 0.29, "HSE06": 0.35, "DD-PBE0": 0.42, "HISS": 0.7, "HSE06, relaxed": 0.35}, "barrier_eV": {"r²SCAN": 1.24, "HSE06": 1.36, "DD-PBE0": 1.43, "HISS": 1.69, "HSE06, relaxed": 1.36}, "barrier's_range_across_methods": {"eV": 0.45, "percent_of_their_mean": 32}, "zero-point_change_eV": -0.11, "rates": {"100 °C": {"prefactor_THz": 1400.0, "log10_of_the_rate_per_second": {"r²SCAN": -1.6, "HSE06": -3.2, "DD-PBE0": -4.1, "HISS": -7.7, "HSE06, relaxed": -3.2}, "range_in_decades": 6.0, "H's_rate_over_D's": 3.9}, "250 °C": {"prefactor_THz": 380.0, "log10_of_the_rate_per_second": {"r²SCAN": 2.6, "HSE06": 1.5, "DD-PBE0": 0.8, "HISS": -1.7, "HSE06, relaxed": 1.5}, "range_in_decades": 4.3, "H's_rate_over_D's": 2.1}, "400 °C": {"prefactor_THz": 240.0, "log10_of_the_rate_per_second": {"r²SCAN": 5.1, "HSE06": 4.2, "DD-PBE0": 3.7, "HISS": 1.7, "HSE06, relaxed": 4.2}, "range_in_decades": 3.3, "H's_rate_over_D's": 1.8}}}, {"hop": "H moves among the metals", "saddles_on_the_way": 3, "H_moves_Å": [3.61], "film's_change": {"furthest_move": "O by 2.17 Å", "move_over_0.5_Å": "4 O, 3 Zn and 1 In", "bonds_broken": "2 In–O and 4 Zn–O", "bonds_made": "3 In–O and 5 Zn–O"}, "saddle": {"its_unstable_mode_moves_most": "H", "hydrogen": [{"nearest_O_Å": 2.367, "its_metals": "In at 1.72 Å (4 O)", "Bader_charge_e": -0.31}], "atoms_within_3.5_Å_of_the_moving_H_xyz": "H 0.00 0.00 0.00; In 1.51 0.71 0.44; O -0.85 -1.71 -1.39; O -0.53 2.09 1.31; O 2.57 -0.38 -1.03; In -1.63 0.69 2.26; O 1.67 -0.58 2.29; O -1.58 -1.42 2.06; O -2.91 0.48 0.43; O 0.29 0.18 -3.05; In -2.75 -1.62 0.03; Si -0.69 -1.09 -2.93; Zn -2.65 1.67 -0.98; In 0.42 -2.28 2.33; Zn -0.57 3.39 -0.07", "imaginary_wavenumber_cm⁻¹": 118}, "end": {"hydrogen_is": "H on metal", "hydrogen": [{"nearest_O_Å": 2.633, "its_metals": "In at 1.73 Å (3 O), In at 2.42 Å (5 O)", "Bader_charge_e": -0.36}]}, "end_over_the_start_eV": {"r²SCAN": 1.38, "HSE06": 1.54, "DD-PBE0": 1.59, "HISS": 1.78, "HSE06, relaxed": 1.53}, "barrier_eV": {"r²SCAN": 1.89, "HSE06": 2.01, "DD-PBE0": 2.05, "HISS": 2.22, "HSE06, relaxed": 2.01}, "barrier's_range_across_methods": {"eV": 0.33, "percent_of_their_mean": 16}, "zero-point_change_eV": -0.04, "rates": {"100 °C": {"prefactor_THz": 13.0, "log10_of_the_rate_per_second": {"r²SCAN": -12.5, "HSE06": -14.0, "DD-PBE0": -14.5, "HISS": -16.9, "HSE06, relaxed": -14.0}, "range_in_decades": 4.4, "H's_rate_over_D's": 1.0}, "250 °C": {"prefactor_THz": 13.0, "log10_of_the_rate_per_second": {"r²SCAN": -5.1, "HSE06": -6.2, "DD-PBE0": -6.6, "HISS": -8.3, "HSE06, relaxed": -6.2}, "range_in_decades": 3.2, "H's_rate_over_D's": 1.0}, "400 °C": {"prefactor_THz": 14.0, "log10_of_the_rate_per_second": {"r²SCAN": -1.1, "HSE06": -1.9, "DD-PBE0": -2.2, "HISS": -3.5, "HSE06, relaxed": -1.9}, "range_in_decades": 2.5, "H's_rate_over_D's": 1.0}}}]}], "note_on_the_runs": "A run of rough relaxations has up to four, with the time of all and the steps of the longest.", "run_times": ["rough r²SCAN relaxations of a search, in our DFT code, 16 runs (145 atoms): 264 to 1,764 s each on 4 vCPUs (AMD EPYC, Intel Xeon).", "rough r²SCAN bands, with their saddles and descents, in our DFT code, 38 runs (145 atoms): 186 to 4,468 s each on 4 vCPUs (AMD EPYC, Intel Xeon).", "r²SCAN saddle search and single point, in our DFT code, 3 runs (145 atoms): 159 to 163 s each on 8 vCPUs (AMD EPYC).", "single points in HSE06, DD-PBE0, HISS, with the search for lower states, in our DFT code, 6 runs (145 atoms): 36 to 72 s each on one H100.", "HSE06 saddle search and single point, in our DFT code, 3 runs (145 atoms): 25 to 27 s each on one H100.", "r²SCAN relaxation and single point, in our DFT code, 3 runs (145 atoms): 160 to 319 s each on 8 vCPUs (AMD EPYC, Intel Xeon).", "HSE06 relaxation and single point, in our DFT code, 3 runs (145 atoms): 20 to 23 s each on one H100.", "the whole cell's rough r²SCAN force constants, by finite differences, in our DFT code, 4 runs (145 atoms): 123 to 186 s each on one H100."]}